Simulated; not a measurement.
{"material": "P-1 Nb₂Se₉(010) on Pnma MoO₃(100)", "family": "junctions of semiconductors and insulators", "design": {"substrate": "MoO3", "film": "Nb2Se9", "fit": 1}, "method": "One abrupt interface between two stoichiometric slabs in vacuum, at 0 K, with the film strained to the substrate. Indices are on the axes of each space group's standard setting. Each crystal was relaxed beforehand in r²SCAN+rVV10 in VASP. The learned potential PET-MAD ranked its faces and endings, and with D3 chose the arrangement, and but for magnetic metals and some other magnets set the film's thinning and inner displacements and each slab's far face, which DFT holds as they are. r²SCAN+rVV10 in our DFT code (PAW, 480 eV, dipole correction) relaxed up to 6 Å on each side of the interface, and the same atoms of each slab alone, for up to three pairs of endings. The values are those of the pair with the highest work of separation less the cost of its two cuts, which is the potential's less what the bare slabs gain in DFT. Band edges are those of the unstrained bulk crystals in HSE06, plus any spin–orbit shift from r²SCAN in VASP, lined up by the atoms' potentials in each slab's middle, and followed to the interface along any field there.", "check_against_measurements": {"summary": "The valence offsets were compared with published measurements on 103 pairs, whatever face was measured, and the conduction offsets on 40, many of them derived from measured gaps. They were 0.91 and 0.93 eV off (root mean square). Half of the valence offsets were within 0.38 eV, but 19 missed by over 1 eV, and the worst by 3.9 eV. Sorted afterwards, those with a face that is said to be made neutral by a partly filled plane, or with a warning of a field, did no better than predicting no change, and those with a gap of over 6 eV were about 1.2 eV off. The work and the dipole are unchecked. About a fifth of the library was added after this comparison: most of its magnets, ordered alloys and semimetals, every crystal of over 24 atoms, and those with Pr, Nd or a noble gas.", "properties": {"valence offset": {"bar": "missed, with a mean error in a change of 0.92 eV, against a bar of 0.35 and 1.76 for predicting no change", "least_change_taken_as_resolved": "0.95 eV"}, "conduction offset": {"bar": "missed, with a mean error in a change of 0.70 eV, against a bar of 0.35 and 1.42 for predicting no change", "least_change_taken_as_resolved": "0.95 eV"}}}, "warnings": ["Nothing tests how far the two crystals would react in time, or whether this interface could be grown. Other faces, endings or oxygen contents can give very different values."], "caution": "Some of these results are doubtful; see the notes after them.", "substrate": {"formula": "MoO3", "space_group": "Pnma", "lattice_lengths_A": [13.616, 3.687, 3.901], "face": "(100)", "cells_in_the_ending": 1, "outer_planes_before_relaxing": "O, MoO at 1.8 Å, O at 2.2 Å", "on_the_relaxed_bare_face": "each element's outermost atom lies at a depth of 0.0 Å for O and 1.7 Å for Mo", "hse06_gap_eV": 3.2, "r2scan_rvv10_gap_without_spin_orbit_coupling_eV": 2.25, "spin_orbit_coupling_included": true, "bare_ionisation_energy_eV": 9.57, "bare_electron_affinity_eV": 6.37}, "film": {"formula": "Nb2Se9", "space_group": "P-1", "lattice_lengths_A": [8.204, 8.385, 8.469], "face": "(010)", "cells_in_the_ending": 1, "outer_planes_before_relaxing": "Se, Se at 0.6 Å, NbSe at 1.0 Å, Se₄ at 2.4 Å", "on_the_relaxed_bare_face": "each element's outermost atom lies at a depth of 0.0 Å for Se and 1.7 Å for Nb", "note": "The lattice lengths are the unstrained crystal's, and the bare levels the strained film's.", "hse06_gap_eV": 1.49, "r2scan_rvv10_gap_without_spin_orbit_coupling_eV": 0.92, "spin_orbit_coupling_included": true, "bare_ionisation_energy_eV": 5.81, "bare_electron_affinity_eV": 4.32}, "fit": "1 cell of Nb₂Se₉(010) on 5 of MoO₃(100), with [100] along [02-1], in 71.9 Å² and 186 atoms; the film is strained by +3.4% and +0.4% in the plane and −1.7% along its normal", "values": {"valence_offset_eV": 2.5, "conduction_offset_eV": 0.79, "work_of_separation_J_per_m2": 0.3, "shortest_distance_across_A": 2.11, "interface_dipole_eV": -1.27, "alignment": "staggered (type II), with the lower conduction edge in MoO₃ and the higher valence edge in Nb₂Se₉"}, "standard_errors": {}, "definitions": {"valence_offset_eV": "The film's valence edge less the substrate's.", "conduction_offset_eV": "The film's conduction edge less the substrate's.", "work_of_separation_J_per_m2": "The energy to part the interface into two relaxed slabs, with the film still strained.", "shortest_distance_across_A": "The shortest distance between an atom of the substrate and one of the film.", "interface_dipole_eV": "How far joining raises the film's levels against the substrate's, from where a common vacuum level puts them."}, "search": ["the learned potential PET-MAD, with D3's dispersion, relaxed 32 placings, and has a work of separation of 0.43 J/m² for this one", "MoO₃ ends, before relaxing and in one cell of its face, in O, MoO at 1.8 Å, O at 2.2 Å", "Nb₂Se₉ ends, before relaxing and in one cell of its face, in Se, Se at 0.6 Å, NbSe at 1.0 Å, Se₄ at 2.4 Å"], "other_endings": [], "bonding": "shortest distance across 2.11 Å (Nb–O, the film's atom first); contacts within 1.17 times their covalent radii and 0.7 Å of both atoms' shortest: Nb–O 2.8 per nm² at 2.11–2.17 Å", "structure": {"cell_A": [[-7.374, 3.901, 0.0], [-3.687, -7.803, 0.0], [0.0, 0.0, 60.48]], "symbols": "O Mo O O O O Mo O O Mo O O O O Mo O O Mo O O O O Mo O O Mo O O O O Mo O O Mo O O O O Mo O O Mo O O O O Mo O O Mo O O O O Mo O O Mo O O O O Mo O O Mo O O O O Mo O O Mo O O O O Mo O O Mo O O O O Mo O O Mo O O O O Mo O O Mo O O O O Mo O O Mo O O O O Mo O O Mo O O O O Mo O Se Se Nb Se Se Se Se Se Nb Se Se Se Se Nb Se Se Se Se Se Nb Se Se Se Se Nb Se Se Se Se Se Nb Se Se Se Se Nb Se Se Se Se Se Nb Se Se Se Se Nb Se Se Se Se Se Nb Se Se Se Se Nb Se Se Se Se Se Nb Se Se", "substrate_atoms": 120, "positions_from_the_learned_potential_A": [[-6.45, -3.79, 7.78], [-6.45, -3.62, 9.43], [-6.46, -1.89, 9.65], [-4.61, -3.92, 9.97], [-6.46, 0.0, 11.81], [-4.61, -2.02, 12.11], [-4.61, -0.29, 12.34], [-4.61, -0.13, 14.0], [-6.45, -2.08, 14.6], [-6.45, -2.25, 16.26], [-6.45, -0.08, 16.49], [-4.61, -1.95, 16.8], [-6.45, -1.95, 18.62], [-4.61, -3.82, 18.92], [-4.61, -1.65, 19.15], [-4.61, -1.82, 20.81], [-6.45, -3.77, 21.41], [-6.48, -3.62, 23.07], [-6.44, -1.88, 23.3], [-4.59, -3.94, 23.72], [-6.46, 0.02, 25.41], [-4.6, -2.04, 25.56], [-4.63, -0.34, 25.93], [-4.87, -0.41, 27.59], [-6.45, 0.11, 7.78], [-6.45, 0.28, 9.43], [-6.46, 2.02, 9.65], [-4.61, -0.02, 9.97], [-10.14, -3.9, 11.81], [-4.61, 1.88, 12.11], [-8.3, -4.19, 12.34], [-8.3, -4.04, 14.0], [-6.45, 1.82, 14.6], [-6.45, 1.65, 16.26], [-10.14, -3.98, 16.49], [-4.61, 1.95, 16.8], [-6.45, 1.95, 18.62], [-4.61, 0.08, 18.92], [-4.61, 2.25, 19.15], [-4.61, 2.08, 20.81], [-6.45, 0.13, 21.41], [-6.45, 0.3, 23.06], [-6.46, 2.03, 23.32], [-4.59, 0.05, 23.65], [-10.11, -3.88, 25.62], [-4.6, 1.92, 26.0], [-8.23, -4.14, 25.98], [-7.72, -3.82, 27.65], [-2.77, -3.79, 7.78], [-2.77, -3.62, 9.43], [-2.77, -1.89, 9.65], [-8.3, -0.02, 9.97], [-2.77, 0.0, 11.81], [-8.3, 1.88, 12.11], [-0.92, -0.29, 12.34], [-0.92, -0.13, 14.0], [-2.77, -2.08, 14.6], [-2.77, -2.25, 16.26], [-2.77, -0.08, 16.49], [-8.3, 1.95, 16.8], [-2.77, -1.95, 18.62], [-8.3, 0.08, 18.92], [-0.92, -1.65, 19.15], [-0.92, -1.82, 20.81], [-2.77, -3.77, 21.41], [-2.74, -3.62, 23.06], [-2.77, -1.88, 23.32], [-8.31, 0.0, 23.59], [-2.74, -0.0, 25.61], [-8.27, 1.86, 25.85], [-0.9, -0.32, 26.08], [-0.84, -0.17, 27.76], [-2.77, 0.11, 7.78], [-2.77, 0.28, 9.43], [-6.46, -5.79, 9.65], [-0.93, -0.02, 9.97], [-6.46, -3.9, 11.81], [-4.61, -5.92, 12.11], [-4.61, -4.19, 12.34], [-4.61, -4.04, 14.0], [-6.45, -5.99, 14.6], [-6.45, -6.15, 16.26], [-6.45, -3.98, 16.49], [-4.61, -5.85, 16.8], [-6.45, -5.85, 18.62], [-0.92, 0.08, 18.92], [-4.61, -5.55, 19.15], [-4.61, -5.72, 20.81], [-2.77, 0.13, 21.41], [-2.76, 0.29, 23.06], [-6.44, -5.78, 23.29], [-0.92, 0.01, 23.67], [-6.48, -3.92, 25.28], [-4.61, -5.87, 25.93], [-4.63, -4.14, 25.83], [-5.14, -3.73, 27.52], [-10.14, -3.79, 7.78], [-10.14, -3.62, 9.43], [-2.77, -5.79, 9.65], [-8.3, -3.92, 9.97], [-2.77, -3.9, 11.81], [-8.3, -2.02, 12.11], [-8.3, -0.29, 12.34], [-8.3, -0.13, 14.0], [-10.14, -2.08, 14.6], [-10.14, -2.25, 16.26], [-2.77, -3.98, 16.49], [-8.3, -1.95, 16.8], [-2.77, -5.85, 18.62], [-8.3, -3.82, 18.92], [-8.3, -1.65, 19.15], [-8.3, -1.82, 20.81], [-10.14, -3.77, 21.41], [-10.16, -3.62, 23.06], [-2.77, -5.78, 23.33], [-8.33, -3.91, 23.69], [-2.76, -3.9, 25.66], [-8.28, -2.01, 25.79], [-8.25, -0.28, 26.08], [-8.12, -0.17, 27.75], [-7.37, 1.96, 52.7], [-3.07, -3.43, 51.95], [-7.86, 0.11, 51.06], [-5.56, 1.03, 51.58], [-8.98, -2.19, 50.81], [-4.71, -6.73, 50.18], [-3.85, -1.9, 50.32], [-5.94, -4.73, 50.29], [-3.42, -4.48, 49.53], [-6.54, -1.95, 50.25], [-8.45, 0.98, 48.92], [-4.05, 0.6, 48.12], [-5.62, 2.72, 48.02], [-5.48, -5.74, 47.9], [-2.93, -5.69, 47.18], [-1.87, -0.46, 47.14], [-4.05, -3.65, 47.12], [-7.42, -4.06, 47.02], [-7.01, 0.03, 45.99], [-4.86, 1.56, 45.77], [-2.22, 1.09, 45.39], [-5.24, -0.89, 44.81], [-9.99, -4.41, 44.5], [-1.94, -2.49, 43.92], [-6.67, 0.95, 43.54], [-8.2, -5.32, 43.32], [-7.79, -1.23, 42.3], [-3.8, -5.55, 42.18], [-2.3, -0.94, 42.16], [-4.92, -3.52, 42.12], [-2.37, -3.46, 41.38], [-5.9, -0.21, 41.31], [-7.5, 1.93, 41.17], [-6.75, -6.18, 40.0], [-8.34, -4.04, 39.87], [-4.5, -4.69, 39.79], [-9.33, -0.74, 39.05], [-4.58, -7.22, 39.01], [-3.07, -2.6, 38.99], [-6.44, -3.02, 38.89], [-6.04, 1.07, 37.86], [-7.57, -5.2, 37.64], [-4.93, -5.67, 37.26], [-4.26, 0.16, 36.68], [-9.01, -3.37, 36.37], [-0.96, -1.44, 35.79], [-5.69, 1.99, 35.41], [-7.23, -4.27, 35.19], [-6.82, -0.19, 34.17], [-2.82, -4.51, 34.05], [-1.32, 0.11, 34.03], [-3.9, -2.44, 33.87], [-1.34, -2.43, 33.25], [-4.94, 0.83, 33.14], [-6.45, 2.9, 33.05], [-5.7, -4.9, 31.76], [-7.16, -2.88, 31.24], [-3.35, -3.66, 31.59], [-8.15, 0.23, 31.0], [-3.42, -6.27, 31.13], [-1.87, -1.63, 30.76], [-5.15, -1.99, 30.39], [-4.74, 2.15, 29.82], [-6.26, -4.26, 29.17], [-3.64, -4.98, 29.22], [-2.92, 1.1, 28.92]], "relaxed_positions_A": [[-6.45, -3.79, 7.78], [-6.45, -3.62, 9.43], [-6.46, -1.89, 9.65], [-4.61, -3.92, 9.97], [-6.46, 0.0, 11.81], [-4.61, -2.02, 12.11], [-4.61, -0.29, 12.34], [-4.61, -0.13, 14.0], [-6.45, -2.08, 14.6], [-6.45, -2.25, 16.26], [-6.45, -0.08, 16.49], [-4.61, -1.95, 16.8], [-6.45, -1.95, 18.62], [-4.61, -3.82, 18.92], [-4.61, -1.65, 19.15], [-4.61, -1.82, 20.81], [-6.45, -3.77, 21.41], [-6.47, -3.59, 23.07], [-6.44, -1.86, 23.27], [-4.6, -3.91, 23.65], [-6.46, -0.01, 25.33], [-4.59, -2.0, 25.6], [-4.64, -0.25, 25.93], [-4.89, -0.3, 27.58], [-6.45, 0.11, 7.78], [-6.45, 0.28, 9.43], [-6.46, 2.02, 9.65], [-4.61, -0.02, 9.97], [-10.14, -3.9, 11.81], [-4.61, 1.88, 12.11], [-8.3, -4.19, 12.34], [-8.3, -4.04, 14.0], [-6.45, 1.82, 14.6], [-6.45, 1.65, 16.26], [-10.14, -3.98, 16.49], [-4.61, 1.95, 16.8], [-6.45, 1.95, 18.62], [-4.61, 0.08, 18.92], [-4.61, 2.25, 19.15], [-4.61, 2.08, 20.81], [-6.45, 0.13, 21.41], [-6.45, 0.32, 23.07], [-6.47, 2.06, 23.29], [-4.6, 0.06, 23.6], [-10.11, -3.88, 25.48], [-4.62, 1.96, 25.93], [-8.24, -4.07, 25.96], [-7.73, -3.85, 27.64], [-2.77, -3.79, 7.78], [-2.77, -3.62, 9.43], [-2.77, -1.89, 9.65], [-8.3, -0.02, 9.97], [-2.77, 0.0, 11.81], [-8.3, 1.88, 12.11], [-0.92, -0.29, 12.34], [-0.92, -0.13, 14.0], [-2.77, -2.08, 14.6], [-2.77, -2.25, 16.26], [-2.77, -0.08, 16.49], [-8.3, 1.95, 16.8], [-2.77, -1.95, 18.62], [-8.3, 0.08, 18.92], [-0.92, -1.65, 19.15], [-0.92, -1.82, 20.81], [-2.77, -3.77, 21.41], [-2.75, -3.6, 23.07], [-2.77, -1.86, 23.29], [-8.3, 0.02, 23.58], [-2.76, 0.01, 25.5], [-8.3, 1.9, 25.74], [-0.89, -0.24, 25.99], [-0.79, -0.17, 27.67], [-2.77, 0.11, 7.78], [-2.77, 0.28, 9.43], [-6.46, -5.79, 9.65], [-0.93, -0.02, 9.97], [-6.46, -3.9, 11.81], [-4.61, -5.92, 12.11], [-4.61, -4.19, 12.34], [-4.61, -4.04, 14.0], [-6.45, -5.99, 14.6], [-6.45, -6.15, 16.26], [-6.45, -3.98, 16.49], [-4.61, -5.85, 16.8], [-6.45, -5.85, 18.62], [-0.92, 0.08, 18.92], [-4.61, -5.55, 19.15], [-4.61, -5.72, 20.81], [-2.77, 0.13, 21.41], [-2.76, 0.3, 23.07], [-6.45, -5.77, 23.27], [-0.92, 0.04, 23.64], [-6.47, -3.94, 25.25], [-4.6, -5.85, 25.89], [-4.64, -4.08, 25.84], [-5.13, -3.76, 27.52], [-10.14, -3.79, 7.78], [-10.14, -3.62, 9.43], [-2.77, -5.79, 9.65], [-8.3, -3.92, 9.97], [-2.77, -3.9, 11.81], [-8.3, -2.02, 12.11], [-8.3, -0.29, 12.34], [-8.3, -0.13, 14.0], [-10.14, -2.08, 14.6], [-10.14, -2.25, 16.26], [-2.77, -3.98, 16.49], [-8.3, -1.95, 16.8], [-2.77, -5.85, 18.62], [-8.3, -3.82, 18.92], [-8.3, -1.65, 19.15], [-8.3, -1.82, 20.81], [-10.14, -3.77, 21.41], [-10.15, -3.59, 23.07], [-2.77, -5.76, 23.29], [-8.31, -3.89, 23.64], [-2.77, -3.9, 25.49], [-8.29, -1.99, 25.79], [-8.27, -0.21, 25.98], [-8.19, -0.06, 27.64], [-7.33, 1.93, 52.69], [-3.03, -3.46, 51.94], [-7.82, 0.08, 51.04], [-5.52, 1.0, 51.57], [-8.94, -2.22, 50.8], [-4.67, -6.76, 50.17], [-3.81, -1.93, 50.3], [-5.9, -4.76, 50.27], [-3.38, -4.51, 49.52], [-6.5, -1.97, 50.24], [-8.41, 0.95, 48.9], [-4.01, 0.57, 48.11], [-5.58, 2.69, 48.01], [-5.44, -5.77, 47.88], [-2.89, -5.72, 47.17], [-1.83, -0.49, 47.13], [-4.01, -3.68, 47.11], [-7.38, -4.09, 47.0], [-6.97, -0.0, 45.97], [-4.82, 1.53, 45.75], [-2.18, 1.06, 45.37], [-5.2, -0.92, 44.79], [-9.95, -4.44, 44.48], [-1.9, -2.52, 43.91], [-6.63, 0.92, 43.52], [-8.16, -5.35, 43.31], [-7.75, -1.26, 42.28], [-3.76, -5.58, 42.17], [-2.26, -0.96, 42.15], [-4.88, -3.54, 42.11], [-2.33, -3.49, 41.37], [-5.86, -0.24, 41.29], [-7.46, 1.9, 41.16], [-6.71, -6.21, 39.99], [-8.3, -4.07, 39.85], [-4.46, -4.72, 39.78], [-9.29, -0.77, 39.04], [-4.54, -7.25, 39.0], [-3.03, -2.63, 38.98], [-6.4, -3.05, 38.87], [-6.0, 1.04, 37.84], [-7.53, -5.23, 37.62], [-4.89, -5.7, 37.24], [-4.22, 0.13, 36.66], [-8.97, -3.4, 36.35], [-0.92, -1.47, 35.78], [-5.65, 1.96, 35.39], [-7.18, -4.3, 35.18], [-6.78, -0.21, 34.15], [-2.78, -4.54, 34.04], [-1.28, 0.08, 34.02], [-3.87, -2.47, 33.89], [-1.32, -2.44, 33.23], [-4.88, 0.8, 33.15], [-6.42, 2.88, 33.02], [-5.66, -5.04, 31.75], [-7.24, -2.92, 31.23], [-3.34, -3.72, 31.6], [-8.15, 0.21, 30.97], [-3.45, -6.3, 31.11], [-1.88, -1.66, 30.77], [-5.19, -2.05, 30.42], [-4.75, 2.1, 29.79], [-6.29, -4.26, 29.21], [-3.61, -4.98, 29.2], [-2.89, 1.11, 28.89]], "largest_force_eV_per_A": 0.061}, "notes_on_the_results": {"warnings": ["Alone, the slab of Nb₂Se₉ has states deep in its gap, as a face that isn't fully reconstructed does. Its bare levels, the dipole and the work may therefore be far from a real surface's, and so may the line-up where the crystals hardly bond."]}, "run_times": ["structure search with the learned potential PET-MAD and D3 (186 atoms): 569 s on 16 vCPUs (AMD EPYC).", "r²SCAN+rVV10 potentials and edges of a bulk crystal in our DFT code, 2 runs (16 to 22 atoms): 6 to 24 s each on 16 vCPUs (AMD EPYC).", "HSE06 band edges of a bulk crystal in our DFT code (16 atoms): 13 s on 16 vCPUs (Intel Xeon).", "HSE06 band edges of a bulk crystal in our DFT code (22 atoms): 25 s on 60 vCPUs (AMD EPYC).", "r²SCAN+rVV10 relaxation of a slab in our DFT code, 3 runs (66 to 186 atoms): 153 to 1,145 s each on 16 vCPUs (Intel Xeon).", "r²SCAN+rVV10 single point of a slab in our DFT code (186 atoms): 254 s on 60 vCPUs (Intel Xeon).", "r²SCAN+rVV10 single point of a slab in our DFT code, 2 runs (66 to 120 atoms): 157 to 180 s each on 16 vCPUs (Intel Xeon)."]}